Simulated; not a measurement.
{"series": "Adsorption of the secondary amines on α-cristobalite SiO₂(101) with 2.4 OSiMe₃ and 2.4 OH per nm²", "what_changes": "the alkyl groups", "about": "These values are gathered from the members' own records, and the series may have further members that aren't given here. A pair of members is compared in the methods that have both. The methods disagree on it if two put it in opposite orders, each by more than any stated margin, and it's otherwise too close to tell if one is within that margin. Signs are counted likewise. A percentage is null where the mean size is within the margin. Agreement between methods doesn't show that they're right.", "quantities": [{"quantity": "adsorption energy, in eV", "methods_and_checks": ["Plane-wave PAW DFT, with one adsorbate in a periodic slab's cell. A learned potential proposed the poses, r²SCAN+rVV10 relaxed the best, and the other functionals took its lowest structure, which they relaxed again on metals and left as it was elsewhere, so another form may be lower in them. Each value is for the lowest structure found in which the adsorbate stays whole, counted from the clean slab and the free adsorbate, and is negative for binding. A member that reacted in every start, or in effect in its lowest structure, is missing. Reactions weren't searched for and no barrier was calculated, so a member with no remark on a lower product may be only metastable too. Members can also differ in their cell, as each one's coverage shows, and unlike surfaces in their slab's thickness and in how fully they're ended."], "members": [{"member": "HNMe2", "note": "0.6 per nm²; hydrogen-bonded, reaching below the outermost atoms; its class is unchecked against measurements; its own record has a doubt", "r²SCAN+rVV10": -0.69, "rev-vdW-DF2": -0.65, "RPBE-D3": -0.65, "HSE06-D3": -0.66, "ωB97M-V": -0.67}, {"member": "HNEtMe", "note": "0.6 per nm²; hydrogen-bonded, reaching below the outermost atoms; its class is unchecked against measurements; its own record has a doubt", "r²SCAN+rVV10": -0.72, "rev-vdW-DF2": -0.7, "RPBE-D3": -0.71, "HSE06-D3": -0.71, "ωB97M-V": -0.71}, {"member": "HNEt2", "note": "0.6 per nm²; hydrogen-bonded, reaching below the outermost atoms; its class is unchecked against measurements; its own record has a doubt", "r²SCAN+rVV10": -0.83, "rev-vdW-DF2": -0.77, "RPBE-D3": -0.75, "HSE06-D3": -0.81, "ωB97M-V": -0.87}], "agreement": {"margin": 0.05, "all methods": {"on_each_member's_sign": {"agree": 3, "disagree": 0}, "on_each_pair's_order": {"agree": 1, "disagree": 0, "too_close_to_tell": 2}}, "rev-vdW-DF2 against r²SCAN+rVV10": {"on_each_member's_sign": {"agree": 3, "disagree": 0}, "on_each_pair's_order": {"agree": 2, "disagree": 0, "too_close_to_tell": 1}, "mean_difference": 0.04, "mean_absolute_difference_as_percent_of_the_mean_size": 5.4, "mean_absolute_difference_in_changes_between_members_as_percent_of_their_mean_size": 28.6}, "RPBE-D3 against r²SCAN+rVV10": {"on_each_member's_sign": {"agree": 3, "disagree": 0}, "on_each_pair's_order": {"agree": 1, "disagree": 0, "too_close_to_tell": 2}, "mean_difference": 0.0433, "mean_absolute_difference_as_percent_of_the_mean_size": 5.8, "mean_absolute_difference_in_changes_between_members_as_percent_of_their_mean_size": 50.0}, "HSE06-D3 against r²SCAN+rVV10": {"on_each_member's_sign": {"agree": 3, "disagree": 0}, "on_each_pair's_order": {"agree": 2, "disagree": 0, "too_close_to_tell": 1}, "mean_difference": 0.02, "mean_absolute_difference_as_percent_of_the_mean_size": 2.7, "mean_absolute_difference_in_changes_between_members_as_percent_of_their_mean_size": 14.3}, "ωB97M-V against r²SCAN+rVV10": {"on_each_member's_sign": {"agree": 3, "disagree": 0}, "on_each_pair's_order": {"agree": 2, "disagree": 0, "too_close_to_tell": 1}, "mean_difference": -0.00333, "mean_absolute_difference_as_percent_of_the_mean_size": 3.1, "mean_absolute_difference_in_changes_between_members_as_percent_of_their_mean_size": 42.9}}}]}